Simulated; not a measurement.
{"formula": "SiAt4O12", "space_group": "P-1", "property": "orbital make-up of the electronic states", "method": {"name": "r²SCAN, with Löwdin's projections of the states", "program": "our DFT code", "known_error": "In our tests on 61 crystals, our DFT code and VASP agreed within 0.05 eV on a centre and 1 point on a share nine times in ten, but another choice of orbitals often changes a share by 10 to 60% of itself, and typically moves a centre by 0.1 eV, or by 0.3 for an early metal's d and 0.7 for a metal's p."}, "notes": ["Our DFT code projects the states on free atoms' orbitals, made orthogonal by Löwdin's method, and our own script averages over energy, so counts and shares are approximate.", "A shell's centre is the mean energy of the middle 80% of its filled states, over all its element's atoms, and its marks are the means around their 10% and 90% points. Its count includes its share of the bonds, so a formally empty shell has one too.", "What a shell has below the lowest energy that is counted, as in the 2s bands of N, O and F, is left out, so its count can be short.", "Energies are from the valence-band top, and states are counted down to −12 eV. A shell may have gaps between its marks, so its centre is a mean and needn't be a level. Weight in a distant band can pull a mark far out, and the centre too.", "The shares of the highest filled and the lowest empty state are means over any states that are degenerate with them. Those within 0.3 eV can differ, since a flatter band nearby can outweigh that state.", "The rest of the states lies in shells that aren't named, such as most elements' outer s, or in no orbital, as between the atoms.", "These states are calculated without spin–orbit coupling, which would split At 6p.", "The remaining notes are on the crystal's structure and ground state.", "Nearly all the compounds of At from which the hull is built are copies of like elements' compounds, so a missing competing phase is likelier than usual.", "Spin–orbit coupling, left out unless a result names it, is strong in At. In our r²SCAN tests it raised four astatides' formation energies by 0.2 eV per At atom, lowered KAtF₄'s by as much, and narrowed the astatides' gaps by up to 0.9 eV.", "The gap in r²SCAN is typically 20 to 30% too narrow, by our tests.", "With spin–orbit coupling a gap in r²SCAN is usually too narrow, so it needn't be nearer the real one than the gap without."], "values": {"filled_shells": {"Si 3p": {"electrons_per_atom": 0.8, "centre_eV": -5.5, "lower_mark_eV": -6.9, "upper_mark_eV": -3.0}, "At 6p": {"electrons_per_atom": 2.0, "centre_eV": -5.44, "lower_mark_eV": -7.1, "upper_mark_eV": -2.5}, "O 2p": {"electrons_per_atom": 4.9, "centre_eV": -2.69, "lower_mark_eV": -6.2, "upper_mark_eV": -0.9}}, "shares_within_0.3_eV_of_the_valence_band_top_percent": {"O 2p": 87, "At 6p": 4, "the rest": 9}, "shares_within_0.3_eV_of_the_conduction_band_bottom_percent": {"At 6p": 51, "O 2p": 28, "Si 3p": 2, "the rest": 19}, "shares_of_the_highest_filled_state_percent": {"O 2p": 87, "At 6p": 4, "the rest": 10}, "shares_of_the_lowest_empty_state_percent": {"At 6p": 51, "O 2p": 26, "Si 3p": 3, "the rest": 20}}, "structure": {"cell": {"a": 4.955, "b": 6.085, "c": 7.97, "alpha": 87.79, "beta": 87.39, "gamma": 89.38}, "sites": [["Si", "1a", 0, 0, 0], ["At", "2i", 0.0119, 0.7129, 0.3285], ["At", "2i", 0.4912, 0.7847, 0.7346], ["O", "2i", 0.1787, 0.0426, 0.1875], ["O", "2i", 0.1792, 0.5729, 0.6132], ["O", "2i", 0.1614, 0.2248, 0.8864], ["O", "2i", 0.2638, 0.8119, 0.9388], ["O", "2i", 0.2745, 0.1195, 0.5499], ["O", "2i", 0.3422, 0.4887, 0.2033]], "relaxed_in": "r²SCAN", "starting_structure": "a guess, made by putting other elements into another crystal's structure, with its cell estimated from like compounds, by learned potentials and a fit to DFT's volumes"}, "ground_state": {"method": "r²SCAN", "program": "our DFT code", "energy_above_hull_meV_per_atom": 100, "magnetic_order": "none"}, "run_times": {"this_property": ["Our DFT code, r²SCAN single point with density of states (17 atoms, 80 k-points, 693-point k-mesh for the density of states): 60 s on 16 vCPUs (Intel Xeon)."]}}